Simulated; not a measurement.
{"material": "Pm-3n Nb₃Pt(110) on Ia-3 Y₂O₃(110)", "family": "metals on semiconductors and insulators", "design": {"substrate": "Y2O3", "film": "Nb3Pt", "fit": 1}, "method": "One abrupt interface between two stoichiometric slabs in vacuum, at 0 K, with the film strained to the substrate. Indices are on the axes of each space group's standard setting. Each crystal was relaxed beforehand in r²SCAN+rVV10 in VASP. The learned potential PET-MAD ranked its faces and endings, and with D3 chose the arrangement, and but for magnetic metals and some other magnets set the film's thinning and inner displacements and each slab's far face, which DFT holds as they are. r²SCAN+rVV10 in our DFT code (PAW, 480 eV, dipole correction) relaxed up to 6 Å on each side of the interface, and the same atoms of each slab alone, for up to three pairs of endings. The values are those of the pair with the highest work of separation less the cost of its two cuts, which is the potential's less what the bare slabs gain in DFT. Band edges are those of the unstrained bulk crystals in HSE06, plus any spin–orbit shift from r²SCAN in VASP, lined up by the atoms' potentials in each slab's middle, and followed to the interface along any field there.", "check_against_measurements": {"summary": "The barriers were compared with published measurements on 249 pairs, whatever face was measured and with a pair's two barriers related by its measured gap, and were 0.45 eV off for electrons and 0.53 for holes (root mean square), with the largest misses on wide gaps. Their differences between two substrates under one metal beat predicting none, though for electrons only narrowly without the gaps of over 5 eV, but those between two metals on one substrate didn't: they were 0.44 eV off against 0.38, though 70% of those measured at 0.2 eV or more had the right sign. The works were compared with those of 62 pairs, mostly from liquid drops on ceramics or glass and then raised by 28% (the median by which the solid metals' calculated surface energies exceed their liquids' measured surface tensions), and were 0.76 J/m² too high on average, most of all on nitrides, SiC and diamond, and their differences were worse than predicting none (1.04 against 0.54 J/m²). The dipole is unchecked. Where two metals' barriers were calculated to differ by 0.65 eV or more, the measured difference was typically a third of that, so a ranking of metals is the calculation's, and may not hold in real contacts. The 25 electron barriers that were calculated at 0.6 eV or less, with 1.5 eV or more for holes, were 0.5 eV too low on average. About a fifth of the library was added after this comparison: most of its magnets, ordered alloys and semimetals, every crystal of over 24 atoms, and those with Pr, Nd or a noble gas. Eleven electron barriers with those metals, seven of them Cr's, were then 0.77 eV off, or 0.43 without Cr on BN, which was 2.2 eV too low. Three more were stopped unfinished.", "properties": {"electron barrier": {"bar": "missed, with an error in a change of substrate of 0.63 eV, against a bar of 0.40 and 1.31 for predicting no change", "least_change_taken_as_resolved": "0.65 eV"}, "hole barrier": {"bar": "missed, with an error in a change of substrate of 0.80 eV, against a bar of 0.40 and 1.71 for predicting no change", "least_change_taken_as_resolved": "0.8 eV"}}, "failed": {"a barrier's change between two metals on one substrate": "an error of 0.44 eV, against a bar of 0.40 and 0.38 for predicting no change", "work of separation": "an error in a change of 1.04 J/m², against a bar of 0.45 and 0.54 for predicting no change"}}, "known_limit": "Against measurements of liquid metals on crystals with a gap, this method's works of separation did worse than predicting no change. They are those of ideal, clean faces, and can be many times the measured ones, above all on diamond, SiC and nitrides.", "warnings": ["Only those faces of Y₂O₃ that have small cells were tried, so it may have one of lower energy.", "Nothing tests how far the two crystals would react in time, or whether this interface could be grown. Other faces, endings or oxygen contents can give very different values."], "caution": "Some of these results are doubtful; see the notes after them.", "substrate": {"formula": "Y2O3", "space_group": "Ia-3", "lattice_lengths_A": [10.585, 10.585, 10.585], "face": "(110)", "cells_in_the_ending": 1, "outer_planes_before_relaxing": "YO₃, Y₃O₂ at 0.4 Å, O at 0.6 Å, Y₃O₃ at 2.1 Å", "on_the_relaxed_bare_face": "each element's outermost atom lies at a depth of 0.0 Å for O and 0.2 Å for Y", "hse06_gap_eV": 5.68, "r2scan_rvv10_gap_without_spin_orbit_coupling_eV": 4.61, "spin_orbit_coupling_included": true, "bare_ionisation_energy_eV": 6.1, "bare_electron_affinity_eV": 0.42}, "film": {"formula": "Nb3Pt", "space_group": "Pm-3n", "lattice_lengths_A": [5.159, 5.159, 5.159], "face": "(110)", "cells_in_the_ending": 1, "outer_planes_before_relaxing": "Nb₂, Nb₂ at 0.9 Å, Pt₂ at 1.8 Å, Nb₂ at 2.7 Å", "on_the_relaxed_bare_face": "each element's outermost atom lies at a depth of 0.0 Å for Nb and 1.3 Å for Pt", "note": "The lattice lengths are the unstrained crystal's, and the bare levels the strained film's.", "bare_work_function_eV": 4.03}, "fit": "2 cells of Nb₃Pt(110) on 1 of Y₂O₃(110), with [1-1-1] along [1-1-1], in 79.2 Å² and 164 atoms; the film is strained by +2.6% and +2.6% in the plane and −2.9% along its normal", "values": {"electron_barrier_eV": 0.95, "hole_barrier_eV": 4.72, "work_of_separation_J_per_m2": 2.07, "shortest_distance_across_A": 2.08, "interface_dipole_eV": 2.66}, "standard_errors": {"work_of_separation_J_per_m2": 0.03, "electron_barrier_eV": 0.28, "hole_barrier_eV": 0.28, "interface_dipole_eV": 0.36, "shortest_distance_across_A": 0.06}, "definitions": {"electron_barrier_eV": "The substrate's conduction edge less the Fermi level.", "hole_barrier_eV": "The Fermi level less the substrate's valence edge.", "work_of_separation_J_per_m2": "The energy to part the interface into two relaxed slabs, with the film still strained.", "shortest_distance_across_A": "The shortest distance between an atom of the substrate and one of the film.", "interface_dipole_eV": "How far joining raises the film's levels against the substrate's, from where a common vacuum level puts them.", "standard_errors": "Rough allowances for tied endings, a field in a slab, charge in r²SCAN's bands or a semimetal's gap on the k-mesh. They aren't statistical, and leave out the method's own error."}, "search": ["the learned potential PET-MAD, with D3's dispersion, relaxed 48 placings of 6 pairs of endings, and has a work of separation of 2.36 J/m² for this one", "Y₂O₃ ends, before relaxing and in one cell of its face, in YO₃, Y₃O₂ at 0.4 Å, O at 0.6 Å, Y₃O₃ at 2.1 Å", "Nb₃Pt ends, before relaxing and in one cell of its face, in Nb₂, Nb₂ at 0.9 Å, Pt₂ at 1.8 Å, Nb₂ at 2.7 Å"], "other_endings": ["in the same DFT with Nb₃Pt ending in Nb₂, Pt₂ at 0.9 Å, Nb₂ at 1.8 Å, Nb₂ at 2.7 Å, which ranks 0.02 J/m² behind: electron barrier 1.51 eV, hole barrier 4.17 eV, dipole +1.94 eV and work of separation 2.01 J/m², with a bare work function of 3.87 eV for Nb₃Pt and Nb–O nearest across (its joined cell's furthest atom, of Nb, moved 0.76 Å)", "in the same DFT with Y₂O₃ ending in Y₃O₃, YO₃ at 0.4 Å, YO₃ at 1.9 Å, Y₃O₂ at 2.2 Å, which ranks 0.04 J/m² behind: electron barrier 1.13 eV, hole barrier 4.54 eV, dipole +2.65 eV and work of separation 2.04 J/m², with a bare ionisation energy of 5.92 eV for Y₂O₃ and Nb–O nearest across (its joined cell's furthest atom, of Nb, moved 0.65 Å)", "another pair of endings ties with the first, in this ranking or in the potential's alone, so its values could have come first"], "bonding": "shortest distance across 2.08 Å (Nb–O, the film's atom first); contacts within 1.17 times their covalent radii and 0.7 Å of both atoms' shortest: Nb–O 8.8 per nm² at 2.08–2.47 Å, Nb–Y 3.8 per nm² at 3.04–3.12 Å, Pt–Y 3.8 per nm² at 3.45–3.69 Å", "structure": {"cell_A": [[9.167, 0.0, 0.0], [-3.056, 8.643, 0.0], [0.0, 0.0, 46.08]], "symbols": "Y O O O Y Y O O O Y O Y O O Y Y O O Y O Y O O O Y Y O O O Y O Y O O Y Y O O Y O Y O O O Y Y O O O Y O Y O O Y Y O O Y O Y O O O Y Y O O O Y O Y O O Y Y O O Y O Y O O O Y Y O O O Y O Y O O Y Y O O Y O Nb Nb Pt Pt Nb Nb Nb Nb Nb Nb Pt Pt Nb Nb Nb Nb Nb Nb Pt Pt Nb Nb Nb Nb Nb Nb Pt Pt Nb Nb Nb Nb Nb Nb Pt Pt Nb Nb Nb Nb Nb Nb Pt Pt Nb Nb Nb Nb Nb Nb Pt Pt Nb Nb Nb Nb Nb Nb Pt Pt Nb Nb Nb Nb", "substrate_atoms": 100, "positions_from_the_learned_potential_A": [[1.74, 5.12, 7.18], [5.42, 8.01, 7.14], [5.15, 0.82, 7.13], [3.93, 5.14, 7.22], [4.38, 2.93, 7.38], [-1.75, 7.26, 7.39], [6.49, 3.27, 7.53], [2.05, 3.07, 7.46], [-0.43, 5.52, 7.34], [7.31, 1.18, 7.55], [-0.76, 8.55, 8.76], [4.39, 6.61, 8.76], [2.04, 6.4, 8.89], [-0.49, 2.27, 9.04], [-1.5, 4.28, 9.01], [1.5, 8.62, 9.07], [6.6, 6.33, 9.16], [4.02, 2.17, 9.4], [1.69, 2.01, 9.36], [6.79, 0.09, 9.41], [-1.33, 7.4, 10.77], [6.59, 3.25, 10.82], [4.07, 5.61, 10.8], [-0.47, 5.26, 10.9], [1.73, 5.68, 11.0], [7.82, 1.37, 10.98], [2.05, 3.47, 11.07], [0.84, 7.84, 11.15], [0.85, 0.79, 11.16], [4.4, 3.39, 11.22], [3.92, 8.64, 12.53], [7.44, 4.46, 12.61], [-2.33, 6.71, 12.61], [3.78, 1.84, 12.77], [4.58, 6.48, 12.85], [1.53, 2.16, 12.85], [-0.73, 2.48, 12.93], [2.33, 6.25, 13.09], [1.73, 8.5, 13.1], [5.25, 4.33, 13.17], [7.84, 0.94, 14.48], [2.19, 3.52, 14.56], [-0.86, 5.12, 14.57], [0.99, 0.85, 14.64], [-1.73, 7.28, 14.72], [4.38, 2.96, 14.72], [0.47, 7.7, 14.81], [5.12, 7.38, 14.88], [5.64, 1.08, 14.89], [1.33, 5.54, 14.97], [5.38, 4.23, 16.28], [1.33, 2.3, 16.35], [8.17, 2.12, 16.36], [2.58, 6.62, 16.51], [4.58, 0.0, 16.59], [-1.53, 4.32, 16.59], [3.53, 2.02, 16.68], [-2.06, 6.52, 16.83], [4.78, 6.34, 16.84], [0.73, 4.41, 16.91], [4.78, 3.1, 18.22], [0.47, 7.56, 18.3], [0.99, 1.27, 18.31], [5.64, 0.94, 18.38], [7.84, 1.36, 18.47], [1.73, 5.68, 18.47], [5.12, 7.79, 18.55], [6.97, 3.52, 18.62], [3.92, 5.13, 18.63], [-1.73, 7.7, 18.71], [0.82, 4.33, 20.07], [4.4, 0.14, 20.07], [3.8, 2.39, 20.14], [6.84, 6.18, 20.28], [1.53, 2.18, 20.3], [4.59, 6.46, 20.3], [2.34, 6.8, 20.46], [8.44, 1.91, 20.61], [-1.36, 4.18, 20.57], [2.2, 0.02, 20.65], [1.69, 5.26, 21.98], [5.31, 7.78, 22.13], [5.21, 0.77, 22.11], [4.05, 5.16, 22.11], [4.4, 2.95, 22.22], [-1.67, 7.38, 22.18], [6.59, 3.36, 22.32], [2.1, 3.09, 22.34], [-0.56, 5.45, 22.46], [7.41, 1.17, 22.44], [2.26, 0.1, 23.66], [4.41, 6.56, 23.78], [2.07, 6.42, 23.86], [-0.54, 2.18, 23.97], [7.61, 4.31, 24.09], [1.32, 8.58, 24.05], [6.35, 6.0, 24.91], [4.14, 2.15, 24.46], [1.76, 2.15, 24.25], [6.83, 0.07, 24.45], [3.88, 2.96, 38.95], [5.97, 4.73, 38.94], [3.97, 6.02, 38.03], [5.75, 1.51, 38.03], [4.91, 8.59, 37.49], [7.87, 3.25, 37.48], [4.84, 3.76, 36.37], [3.33, 1.59, 36.37], [6.46, 1.01, 35.56], [0.2, 2.19, 35.56], [7.16, 3.75, 34.71], [2.55, 3.77, 34.71], [4.85, 2.13, 33.81], [4.85, 5.38, 33.8], [7.91, 1.6, 32.92], [3.32, 8.08, 32.92], [3.32, 3.22, 32.03], [6.38, 4.3, 32.03], [4.09, 5.92, 31.15], [5.62, 1.59, 31.14], [4.81, 8.62, 30.26], [7.86, 3.27, 30.21], [4.88, 3.76, 29.4], [3.38, 1.6, 29.34], [6.28, 1.12, 28.46], [0.26, 2.11, 28.59], [6.98, 3.6, 27.37], [2.81, 3.71, 27.49], [4.72, 2.34, 26.44], [5.03, 5.46, 26.67], [8.14, 1.55, 25.9], [3.39, 8.07, 26.34], [-2.23, 7.29, 38.95], [2.91, 0.41, 38.94], [0.91, 1.7, 38.03], [-0.36, 5.83, 38.03], [1.85, 4.27, 37.49], [1.76, 7.57, 37.48], [-1.27, 8.08, 36.37], [6.39, 5.91, 36.37], [0.35, 5.33, 35.56], [3.25, 6.51, 35.56], [1.05, 8.07, 34.71], [5.6, 8.09, 34.71], [-1.26, 6.46, 33.81], [1.79, 1.06, 33.8], [1.8, 5.92, 32.92], [0.27, 3.76, 32.92], [6.38, 7.54, 32.03], [0.27, 8.62, 32.03], [1.03, 1.59, 31.15], [-0.5, 5.92, 31.14], [1.8, 4.29, 30.23], [1.77, 7.58, 30.19], [-1.26, 8.08, 29.41], [6.41, 5.88, 29.26], [0.2, 5.52, 28.49], [3.31, 6.35, 28.57], [0.96, 8.02, 27.39], [5.63, 8.06, 27.67], [-1.36, 6.51, 26.53], [1.77, 0.85, 27.02], [1.94, 5.86, 25.83], [0.37, 3.9, 26.52]], "relaxed_positions_A": [[1.74, 5.12, 7.18], [5.42, 8.01, 7.14], [5.15, 0.82, 7.13], [3.93, 5.14, 7.22], [4.38, 2.93, 7.38], [-1.75, 7.26, 7.39], [6.49, 3.27, 7.53], [2.05, 3.07, 7.46], [-0.43, 5.52, 7.34], [7.31, 1.18, 7.55], [-0.76, 8.55, 8.76], [4.39, 6.61, 8.76], [2.04, 6.4, 8.89], [-0.49, 2.27, 9.04], [-1.5, 4.28, 9.01], [1.5, 8.62, 9.07], [6.6, 6.33, 9.16], [4.02, 2.17, 9.4], [1.69, 2.01, 9.36], [6.79, 0.09, 9.41], [-1.33, 7.4, 10.77], [6.59, 3.25, 10.82], [4.07, 5.61, 10.8], [-0.47, 5.26, 10.9], [1.73, 5.68, 11.0], [7.82, 1.37, 10.98], [2.05, 3.47, 11.07], [0.84, 7.84, 11.15], [0.85, 0.79, 11.16], [4.4, 3.39, 11.22], [3.92, 8.64, 12.53], [7.44, 4.46, 12.61], [-2.33, 6.71, 12.61], [3.78, 1.84, 12.77], [4.58, 6.48, 12.85], [1.53, 2.16, 12.85], [-0.73, 2.48, 12.93], [2.33, 6.25, 13.09], [1.73, 8.5, 13.1], [5.25, 4.33, 13.17], [7.84, 0.94, 14.48], [2.19, 3.52, 14.56], [-0.86, 5.12, 14.57], [0.99, 0.85, 14.64], [-1.73, 7.28, 14.72], [4.38, 2.96, 14.72], [0.47, 7.7, 14.81], [5.12, 7.38, 14.88], [5.64, 1.08, 14.89], [1.33, 5.54, 14.97], [5.38, 4.23, 16.28], [1.33, 2.3, 16.35], [8.17, 2.12, 16.36], [2.58, 6.62, 16.51], [4.58, 0.0, 16.59], [-1.53, 4.32, 16.59], [3.53, 2.02, 16.68], [-2.06, 6.52, 16.83], [4.78, 6.34, 16.84], [0.73, 4.41, 16.91], [4.78, 3.1, 18.22], [0.47, 7.56, 18.3], [0.99, 1.27, 18.31], [5.64, 0.94, 18.38], [7.84, 1.36, 18.47], [1.73, 5.68, 18.47], [5.12, 7.79, 18.55], [6.97, 3.52, 18.62], [3.92, 5.13, 18.63], [-1.73, 7.7, 18.71], [0.85, 4.32, 20.04], [4.39, 0.14, 20.09], [3.8, 2.39, 20.11], [6.84, 6.17, 20.25], [1.53, 2.17, 20.33], [4.59, 6.47, 20.33], [2.33, 6.8, 20.43], [8.44, 1.91, 20.58], [-1.34, 4.19, 20.57], [2.2, -0.0, 20.63], [1.71, 5.25, 22.01], [5.31, 7.8, 22.11], [5.22, 0.79, 22.07], [4.06, 5.17, 22.1], [4.41, 2.96, 22.24], [-1.68, 7.37, 22.21], [6.6, 3.37, 22.28], [2.1, 3.07, 22.33], [-0.54, 5.45, 22.38], [7.41, 1.18, 22.45], [2.3, 0.11, 23.6], [4.43, 6.59, 23.8], [2.1, 6.45, 23.83], [-0.52, 2.19, 23.96], [7.63, 4.32, 24.05], [1.36, 8.61, 24.03], [6.43, 6.04, 24.75], [4.19, 2.19, 24.4], [1.78, 2.14, 24.28], [6.83, 0.1, 24.4], [3.86, 2.98, 38.96], [5.95, 4.75, 38.95], [3.95, 6.04, 38.04], [5.73, 1.52, 38.04], [4.89, 8.61, 37.5], [7.85, 3.27, 37.49], [4.83, 3.77, 36.38], [3.31, 1.61, 36.38], [6.44, 1.02, 35.58], [0.18, 2.2, 35.57], [7.15, 3.76, 34.72], [2.53, 3.78, 34.72], [4.84, 2.15, 33.82], [4.83, 5.39, 33.81], [7.89, 1.62, 32.93], [3.31, 8.1, 32.93], [3.31, 3.23, 32.04], [6.37, 4.31, 32.04], [4.07, 5.93, 31.16], [5.6, 1.61, 31.15], [4.8, 8.66, 30.25], [7.86, 3.26, 30.23], [4.87, 3.75, 29.4], [3.34, 1.64, 29.35], [6.23, 1.16, 28.43], [0.26, 2.17, 28.55], [7.01, 3.67, 27.38], [2.75, 3.75, 27.46], [4.64, 2.35, 26.43], [5.07, 5.48, 26.73], [8.1, 1.56, 25.92], [3.4, 8.08, 26.34], [-2.25, 7.3, 38.96], [2.9, 0.43, 38.95], [0.9, 1.72, 38.04], [-0.38, 5.84, 38.04], [1.83, 4.29, 37.5], [1.74, 7.59, 37.49], [-1.28, 8.1, 36.38], [6.37, 5.93, 36.38], [0.33, 5.34, 35.58], [3.24, 6.53, 35.57], [1.03, 8.08, 34.72], [5.59, 8.11, 34.72], [-1.27, 6.47, 33.82], [1.78, 1.07, 33.81], [1.78, 5.94, 32.93], [0.25, 3.78, 32.93], [6.36, 7.55, 32.04], [0.26, 8.63, 32.04], [1.01, 1.61, 31.16], [-0.51, 5.93, 31.15], [1.77, 4.32, 30.24], [1.77, 7.6, 30.21], [-1.27, 8.08, 29.4], [6.36, 5.9, 29.26], [0.15, 5.47, 28.46], [3.3, 6.34, 28.55], [0.97, 8.02, 27.43], [5.62, 8.12, 27.66], [-1.37, 6.53, 26.5], [1.79, 0.82, 27.02], [1.91, 5.91, 25.83], [0.35, 3.92, 26.41]], "largest_force_eV_per_A": 0.037}, "notes_on_the_results": {"warnings": ["The slab of Y₂O₃ carries a field, by which its levels are put 0.16 eV lower at the interface than in its middle. The values are less sure for that."]}, "run_times": ["structure search with the learned potential PET-MAD and D3 (164 atoms): 593 s on 16 vCPUs (AMD EPYC).", "r²SCAN+rVV10 potentials and edges of a bulk crystal in our DFT code (40 atoms): 9 s on 16 vCPUs (AMD EPYC).", "HSE06 band edges of a bulk crystal in our DFT code (40 atoms): 12 s on 60 vCPUs (AMD EPYC).", "r²SCAN+rVV10 relaxation of a slab in our DFT code, 7 runs (64 to 164 atoms): 62 to 582 s each on 16 vCPUs (AMD EPYC, Intel Xeon).", "r²SCAN+rVV10 single point of a slab in our DFT code, 3 runs (164 atoms): 223 to 452 s each on 60 vCPUs (AMD EPYC, Intel Xeon).", "r²SCAN+rVV10 single point of a slab in our DFT code, 4 runs (64 to 100 atoms): 83 to 203 s each on 16 vCPUs (AMD EPYC, Intel Xeon)."]}